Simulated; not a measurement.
{"formula": "Cs3Re2OF10", "space_group": "I4/mmm", "property": "Bader charges", "method": {"name": "r²SCAN, with Bader's analysis of the density", "program": "our DFT code", "known_error": "In our tests on over 100 crystals, our DFT code's and VASP's mean charges of an element differed by 0.01 e in the median, and by about 0.3 e at most, in perchlorates, where our DFT code's match a calculation with all the electrons."}, "notes": ["Sites are numbered by element in the order of the structure's list, and are given only where an element's atoms differ by 0.05 e or more.", "A range is over the atoms of one site, which the magnetic order or its distortion makes unlike.", "A Bader charge is not an oxidation state: in a salt it's usually smaller, and in an alloy it also counts how the atoms share the space.", "Our own script averages the atoms' charges, and gives any maximum of the density on a bond between two like atoms of a non-metal or metalloid to those atoms.", "The values leave out spin–orbit coupling.", "The remaining notes are on the crystal's structure and ground state.", "The magnetic orders were compared without spin–orbit coupling, which is strong on Re, and can change which is lowest.", "r²SCAN can choose the wrong magnetic order, or give one to a crystal that really has none."], "caution": "The crystal's structure or ground state is in some doubt; see the notes after the results.", "values": {"mean_charges_e": {"Cs": 0.95, "Re": 2.65, "O": -0.99, "F": -0.72}, "charges_of_unlike_sites_e": {"Re": {"from": 2.59, "to": 2.72}, "F1": -0.74, "F2": -0.71}, "mean_basin_volumes_Å3": {"Cs": 35.3, "Re": 10.9, "O": 15.1, "F": 16.5}}, "structure": {"cell": {"a": 6.274, "c": 16.851}, "sites": [["Cs", "2a", 0, 0, 0], ["Cs", "4d", 0, 0.5, 0.25], ["Re", "4e", 0, 0, 0.3912], ["O", "2b", 0, 0, 0.5], ["F", "4e", 0, 0, 0.2745], ["F", "16m", 0.2191, 0.2191, 0.3836]], "relaxed_in": "r²SCAN", "starting_structure": "a guess, made by putting other elements into another crystal's structure, and relaxing or resizing it with learned potentials"}, "ground_state": {"method": "r²SCAN", "program": "our DFT code", "energy_above_hull_meV_per_atom": 3, "magnetic_order": "antiferromagnetic", "kind_of_order_is_decided_in_this_method": false}, "notes_on_the_results": {"notes": ["The basins leave out 7% of the cell, where the density is under 0.001 electrons per bohr³.", "The remaining notes are on the crystal's structure and ground state.", "The magnetic order is undecided, since the lowest states are too close to rank with confidence.", "A distortion to a lower symmetry shifts atoms by up to 0.05 Å, which is averaged out in the structure that is given.", "Without a U, the gap in r²SCAN of a compound with moments on an open d shell can be several times too narrow."]}, "run_times": {"this_property": ["Our DFT code, r²SCAN single point with Bader charges (32 atoms, 72 k-points, spin-polarised): 92 s on 16 vCPUs (Intel Xeon)."]}}